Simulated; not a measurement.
{"series": "A film of wurtzite AlN (0001), 8 cation planes thick, at the polar bulk's lattice, between WSi₂(110) electrodes, polarised upwards, with one N vacancy", "what_changes": "the defect's depth, from the bottom", "about": "These values are gathered from the members' own records, and the series may have further members that aren't given here. A pair of members is compared in the methods that have both. The methods disagree on it if two put it in opposite orders, each by more than any stated margin, and it's otherwise too close to tell if one is within that margin. Signs are counted likewise. A percentage is null where the mean size is within the margin. Agreement between methods doesn't show that they're right.", "quantities": [{"quantity": "the energy to make the defect, in eV, against half of N₂", "methods_and_checks": ["Each is a shorted, periodic stack at 0 K, relaxed in r²SCAN+rVV10 in VASP from one domain, with interfaces that the learned potential PET-MAD proposed. The other methods are single points on that structure. The electrodes are strained onto the film, by amounts and in cells that can differ between members. An alloy is one ordered arrangement. A stack with an electrode of pure Fe, Co or Ni has collinear spin, and any other has no spin, even if it's magnetic. A defect can trade electrons with the electrodes, and a charged one is then a sheet of charge, which can cost more than a dilute one would. These energies have no measured values to be checked against. Faces of nearly the same energy can have very different barriers, and the search can miss a lower one. Between HfO₂, Hf₀.₅Zr₀.₅O₂ and ZrO₂ on one electrode, beyond the usual shift between those films, 30% of the barriers differed by over 0.25 eV (14% of their mean), and the worst by 2.5 eV, which can reverse the change on switching. So such a difference may come from the face that was found, and not from the film or electrode."], "members": [{"member": "in the outermost layer at the bottom face", "note": "There is one in 75 Å², and the emptied site is -0.3 Å above the bottom cation plane. It has doubts on a distorted electrode.", "r²SCAN+rVV10": 3.42, "PBEsol": 3.01, "LDA": 3.41, "RPBE": 2.58}, {"member": "in the outermost layer at the top face", "note": "There is one in 75 Å², and the emptied site is 16.8 Å above the bottom cation plane. It has doubts on a distorted electrode.", "r²SCAN+rVV10": 3.66, "PBEsol": 3.12, "LDA": 3.64, "RPBE": 2.53}], "agreement": {"margin": 0.05, "all methods": {"on_each_member's_sign": {"agree": 2, "disagree": 0}, "on_each_pair's_order": {"agree": 0, "disagree": 0, "too_close_to_tell": 1}}, "PBEsol against r²SCAN+rVV10": {"on_each_member's_sign": {"agree": 2, "disagree": 0}, "on_each_pair's_order": {"agree": 1, "disagree": 0}, "mean_difference": -0.475, "mean_absolute_difference_as_percent_of_the_mean_size": 13.4, "mean_absolute_difference_in_changes_between_members_as_percent_of_their_mean_size": 54.2}, "LDA against r²SCAN+rVV10": {"on_each_member's_sign": {"agree": 2, "disagree": 0}, "on_each_pair's_order": {"agree": 1, "disagree": 0}, "mean_difference": -0.015, "mean_absolute_difference_as_percent_of_the_mean_size": 0.4, "mean_absolute_difference_in_changes_between_members_as_percent_of_their_mean_size": 4.2}, "RPBE against r²SCAN+rVV10": {"on_each_member's_sign": {"agree": 2, "disagree": 0}, "on_each_pair's_order": {"agree": 0, "disagree": 0, "too_close_to_tell": 1}, "mean_difference": -0.985, "mean_absolute_difference_as_percent_of_the_mean_size": 27.8, "mean_absolute_difference_in_changes_between_members_as_percent_of_their_mean_size": 120.8}}}]}